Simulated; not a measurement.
{"property": "nucleation of a metal on a surface: a small cluster, flat against heaped", "metal": "Mo", "atoms": 4, "substrate": "bare monoclinic ZrO₂(-111)", "series": ["Mo clusters on bare monoclinic ZrO₂(-111), by the number of atoms", "Clusters of 4 atoms on bare monoclinic ZrO₂(-111), by the metal", "Clusters of 4 Mo atoms, by the substrate"], "slab": "The slab was cut from the bulk crystal, with 3 trilayers, of which the lowest is held. Its back is bare and relaxed. Its cell has 108 atoms.", "method": "Plane-wave PAW DFT, with a dipole correction, a 2×2 k-mesh and 0.03 eV of Gaussian smearing, from which the energies are extrapolated to none. r²SCAN+rVV10 (cutoff 570 eV) chose the structures. PBEsol (510 eV) and rev-vdW-DF2 (510 eV) relaxed those again wherever they give a value, with no wider search. All are on r²SCAN+rVV10's lattice. HSE06+D3(BJ) (510 eV) gives single points on r²SCAN+rVV10's structures. In the DFT code each final energy had a search for lower electronic states with collinear spins, which doesn't try every magnetic order. There is no spin–orbit, zero-point or thermal term, and no vibrations were calculated. The free atom is in each method's lowest state, which needn't be the real atom's.", "search": "The learned potentials PET-MAD-S v1.6.0 and PET-OMat-S v1.0.0 (with D3) and a third one relaxed 490 random, grown and altered starts, and any that split or came within 4.3 Å of its periodic image was dropped. r²SCAN+rVV10 at 450 eV on a 1×1 k-mesh shifted off Γ began to relax 21 of their low structures, and went on with 8, of which 2 had the full settings. A potential also chose some of the relaxations' steps, but every structure here ends on DFT's own forces (at most 0.06 eV/Å, or 0.08 in the other relaxed methods). The lone adatom was relaxed from a structure that another search had found.", "definitions": "A cluster is heaped if an atom sits on top of others, or stands over 1.2 Å above one and clearly further from the slab, so an upright one counts. Any other is called flat, and can be tilted, puckered or even three-dimensional. Either may be a saddle. One under which a bond of the slab has parted counts apart, as reacted. Reactions, alloying and defects weren't searched for. But for their difference, the energies are of the lower of flat and heaped, and a positive binding is a gain.", "known_errors": "This method missed our own marks against measurements. In r²SCAN+rVV10, dimers' binding on metals had a median error of 47% (0.09 eV; always guessing the measured median gives 34%), too strong in 6 of 14, with the right sign in 10 of 11 changes over 0.1 eV. Lone atoms' binding, nearly all on metals, had a median error of 26% (0.53 eV; always guessing the measured median gives 15%), too strong in 21 of 26, with the right sign in 48 of 62 changes over 0.1 eV. Whether the flat cluster of six is the lower gave the observed wetting in 50 of 59 pairs, and wrongly said 'wets' in 9 and 'does not wet' in 0, while guessing that metals alone are wetted gets 50. No nitride, silica or passivated face was among these. A search of twice the effort from another seed, on 25 random pairs of this sort, ended over 0.1 eV lower for 8 of 129 structures and as much higher for 1 (by at most 1.2 eV, or 11% of that one's binding against free atoms). It found 6 forms that the first hadn't, and missed 3. With a denser mesh (and a metal one layer thicker) or a wider sheet, the binding per atom of 12 clusters of four against free atoms moved by at most 0.09 eV (2%). Heaped less flat moved by at most 0.11 eV (10% of its mean size), but for one case whose new search missed the lowest heap, by 2.0 eV.", "doubts": ["Some of these results are doubtful; see the notes after them."], "energies_eV": {"heaped less flat, for the whole cluster (positive if flat is lower)": {"r²SCAN+rVV10": 0.17, "PBEsol": 0.29, "rev-vdW-DF2": 0.18, "HSE06+D3(BJ)": 0.34}, "binding per atom, against lone adatoms": {"r²SCAN+rVV10": 2.17, "PBEsol": 2.45, "rev-vdW-DF2": 2.4, "HSE06+D3(BJ)": 2.06}, "binding of the last atom, against a lone adatom": {"r²SCAN+rVV10": 3.2, "PBEsol": 3.51, "rev-vdW-DF2": 3.37}, "energy per atom over the bulk metal": {"r²SCAN+rVV10": 2.54, "PBEsol": 2.53, "rev-vdW-DF2": 2.44}, "binding per atom, against free atoms": {"r²SCAN+rVV10": 3.45, "PBEsol": 4.59, "rev-vdW-DF2": 4.32, "HSE06+D3(BJ)": 3.39}, "binding against two clusters, of 2 and 2 atoms": {"r²SCAN+rVV10": 3.09, "PBEsol": 3.16, "rev-vdW-DF2": 2.84, "HSE06+D3(BJ)": 2.93}}, "agreement_on_the_sign": {"heaped less flat, for the whole cluster (positive if flat is lower)": "all 4 methods agree", "binding per atom, against lone adatoms": "all 4 methods agree"}, "structures_in_r²SCAN+rVV10": {"surface_cell_ang": [[11.97, 0.0], [-4.98, 11.11]], "flat": {"shape": "planar", "raised_atoms": 0, "distances_between_neighbours_ang": [2.2, 2.31, 2.37, 2.43, 2.83], "each_atom's_nearest_in_the_slab_ang": ["O 2.13, O 2.15", "O 2.21", "O 2.15", "O 2.11"], "heights_over_the_clean_slab's_highest_atom_but_H_ang": [0.64, 1.1, 1.12, 1.41], "largest_move_of_a_slab_atom_but_H_ang": 0.4, "bader_charge_e": 0.94, "atoms'_Hirshfeld_moments_muB": [0.0, 0.0, 0.0, 0.0], "moment_of_the_cell_muB": 0.0, "highest_filled_and_lowest_empty_level_on_the_mesh_from_the_vacuum_eV": [-3.98, -3.08], "binding_within_the_cluster_lifted_off_and_frozen_eV": 7.33, "binding_of_that_frozen_cluster_to_the_slab_eV": 6.48, "distance_to_its_periodic_image_ang": 9.2, "atoms_from_its_middle_ang": ["Mo -1.39 1.15 -0.43", "Mo -0.98 -1.07 0.03", "Mo 0.93 1.02 0.06", "Mo 1.43 -1.10 0.34"], "nearest_slab_atoms_ang": ["O 2.13 -1.65 -1.57", "O -1.03 3.16 -1.02", "O 1.99 2.34 -1.27", "O -1.28 0.80 -2.54", "O -1.89 -1.71 -1.88", "Zr 0.11 -1.02 -2.36", "Zr -3.24 0.01 -2.16", "O -3.73 2.22 -1.55", "Zr 0.17 2.34 -2.60", "Zr 3.19 0.35 -1.87", "O 1.35 0.52 -3.23"]}, "heaped": {"shape": "three-dimensional", "raised_atoms": 1, "distances_between_neighbours_ang": [2.19, 2.29, 2.33, 2.45, 2.9, 3.22], "each_atom's_nearest_in_the_slab_ang": ["O 2.13", "O 2.20, O 2.30", "O 2.17, O 2.21", "Zr 3.27"], "heights_over_the_clean_slab's_highest_atom_but_H_ang": [1.2, 0.85, 0.9, 2.09], "largest_move_of_a_slab_atom_but_H_ang": 0.24, "bader_charge_e": 0.7, "atoms'_Hirshfeld_moments_muB": [0.4, 0.8, 0.8, -0.3], "moment_of_the_cell_muB": 2.0, "highest_filled_and_lowest_empty_level_on_the_mesh_from_the_vacuum_eV": [-3.82, -3.09], "binding_within_the_cluster_lifted_off_and_frozen_eV": 7.24, "binding_of_that_frozen_cluster_to_the_slab_eV": 6.4, "distance_to_its_periodic_image_ang": 9.1, "atoms_from_its_middle_ang": ["Mo 1.64 -0.43 -0.06", "Mo 0.11 1.45 -0.41", "Mo -0.41 -1.40 -0.36", "Mo -1.34 0.38 0.83"], "nearest_slab_atoms_ang": ["O 2.92 -0.97 -1.68", "O -1.10 -1.11 -2.39", "O -0.33 1.36 -2.56", "O -0.78 -3.42 -1.18", "O -0.11 3.60 -1.21", "Zr 0.92 -0.45 -2.68", "Zr 1.06 2.99 -2.81", "Zr -2.47 -2.75 -2.21", "Zr -2.36 0.71 -2.26"]}}, "states_in_HSE06+D3(BJ)": {"flat": {"moment_of_the_cell_muB": 0.0, "highest_filled_and_lowest_empty_level_on_the_mesh_from_the_vacuum_eV": [-4.16, -2.65]}, "heaped": {"moment_of_the_cell_muB": 2.0, "highest_filled_and_lowest_empty_level_on_the_mesh_from_the_vacuum_eV": [-3.95, -2.73]}, "clean slab": {"band_edges_from_the_vacuum_on_a_2x2_mesh_through_Gamma_eV": [-7.54, -2.34]}, "D3's_part_of_heaped_less_flat_which_can_jump_with_coordination_eV": 0.14}, "lone_adatom": {"binding_against_the_free_atom_eV": {"r²SCAN+rVV10": 1.28, "PBEsol": 2.15, "rev-vdW-DF2": 1.92, "HSE06+D3(BJ)": 1.33}, "in_r²SCAN+rVV10": {"each_atom's_nearest_in_the_slab_ang": ["O 2.02, O 2.07"], "heights_over_the_clean_slab's_highest_atom_but_H_ang": [0.42], "largest_move_of_a_slab_atom_but_H_ang": 0.52, "bader_charge_e": 0.52, "atoms'_Hirshfeld_moments_muB": [1.8], "moment_of_the_cell_muB": 2.0, "highest_filled_and_lowest_empty_level_on_the_mesh_from_the_vacuum_eV": [-4.02, -2.95]}}, "free_atom's_unpaired_electrons": {"r²SCAN+rVV10": 6.0, "PBEsol": 6.0, "rev-vdW-DF2": 6.0, "HSE06+D3(BJ)": 6.0}, "bulk_metal_cohesive_energy_eV": {"r²SCAN+rVV10": 5.99, "PBEsol": 7.12, "rev-vdW-DF2": 6.76}, "clean_slab_in_r²SCAN+rVV10": {"band_edges_from_the_vacuum_on_a_2x2_mesh_through_Gamma_eV": [-6.85, -2.73]}, "other_runs": "Those of the lone adatom, the clean slab and the other references are in this pair's record of two atoms, and each smaller cluster's in its own.", "notes_on_the_results": {"doubts": ["With 1 Mo a reacted structure lies lower in r²SCAN+rVV10, so the intact ones that the energies use are only metastable.", "The program questioned the state or energy of the flat cluster in HSE06+D3(BJ) (dispersion_reference_change, unconfirmed_nonmagnetic_state)."]}, "run_times": ["relaxations with a learned potential, and not DFT, 5 runs (112 atoms): 2 to 18 s each on one shared H100.", "search for a cluster's structures on the learned potential PET-MAD-S v1.6.0 (112 atoms): 1,122 s on 8 vCPUs (AMD EPYC).", "search for a cluster's structures on the learned potential PET-OMat-S v1.0.0 (112 atoms): 834 s on 8 vCPUs (AMD EPYC).", "r²SCAN+rVV10 points of a first look at a cluster, in the DFT code, 12 runs (112 atoms): 550 to 1,228 s each on 8 vCPUs (AMD EPYC, AMD EPYC 9755, Intel Xeon).", "r²SCAN+rVV10 points of a first look at a cluster (first steps chosen on PET-OMat-S v1.0.0, corrected to them), in the DFT code, 5 runs (112 atoms): 593 to 1,394 s each on 8 vCPUs (AMD EPYC 9755, Intel Xeon).", "r²SCAN+rVV10 points of a first look at a cluster (first steps chosen on PET-MAD-S v1.6.0, corrected to them), in the DFT code, 4 runs (112 atoms): 474 to 1,616 s each on 8 vCPUs (AMD EPYC, AMD EPYC 9755, Intel Xeon).", "r²SCAN+rVV10 points that relax a cluster, in the DFT code, 6 runs (112 atoms): 108 to 1,807 s each on 8 vCPUs (AMD EPYC, AMD EPYC 9755, Intel Xeon).", "r²SCAN+rVV10 points that relax a cluster (first steps chosen on PET-MAD-S v1.6.0, corrected to them), in the DFT code (112 atoms): 269 s on 8 vCPUs (AMD EPYC 9755).", "r²SCAN+rVV10 points that relax a cluster (first steps chosen on PET-OMat-S v1.0.0, corrected to them), in the DFT code (112 atoms): 694 s on 8 vCPUs (AMD EPYC 9755).", "r²SCAN+rVV10 points that relax a cluster, with the search for lower states, in the DFT code (112 atoms): 1,615 s on 16 vCPUs (Intel Xeon).", "r²SCAN+rVV10 points that relax a cluster, with the search for lower states (first steps chosen on PET-MAD-S v1.6.0, corrected to them), in the DFT code (112 atoms): 1,640 s on 16 vCPUs (Intel Xeon 6975P-C).", "PBEsol points that relax a cluster, with the search for lower states, in the DFT code (112 atoms): 524 s on 16 vCPUs (AMD EPYC).", "rev-vdW-DF2 points that relax a cluster, with the search for lower states, in the DFT code (112 atoms): 618 s on 16 vCPUs (Intel Xeon).", "HSE06+D3(BJ) single point of a cluster on its slab, with the search for lower states, in the DFT code, 2 runs (112 atoms): 185 to 222 s each on one H100.", "r²SCAN+rVV10 single points of a cluster lifted off its slab, with the search for lower states, in the DFT code, 2 runs (4 atoms): 306 to 349 s each on 8 vCPUs (AMD EPYC).", "PBEsol points that relax a cluster, with the search for lower states (first steps chosen on PET-MAD-S v1.6.0, corrected to them), in the DFT code (112 atoms): 570 s on 16 vCPUs (Intel Xeon).", "rev-vdW-DF2 points that relax a cluster, with the search for lower states (first steps chosen on PET-MAD-S v1.6.0, corrected to them), in the DFT code (112 atoms): 964 s on 16 vCPUs (Intel Xeon)."]}